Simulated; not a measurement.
{"title": "Ordered monolayers of R–COOH (R = octyl) on bare AlN(10-10)", "method": "Plane-wave PAW DFT in VASP 6.6.1, at 0 K with no vibrations. rev-vdW-DF2 relaxed the structures, and r²SCAN+rVV10, optB88-vdW and BEEF-vdW are single points on those. The three vdW-DFs use VASP's recommended PAW datasets at 500 eV, and r²SCAN+rVV10 harder ones at 600 eV. The single points have real-space projectors, a dipole correction and on a metal a finer mesh of k-points than the relaxations. Smearing is Gaussian, of 0.15 eV on a metal and otherwise 0.03, and energies are extrapolated to none. At each density, rigid molecules with extended chains were packed from random starts, the learned potential PET-MAD-S with D3 relaxed and varied the best of those, and DFT relaxed the lowest few. The free molecule is the lowest of up to four conformers, with its chain extended. A second search on the potential began from the lowest arrangements of the heads and their protons that it had found with ethyl tails.", "known_errors": "This kind of calculation missed our marks against measured monolayers, each of which was compared at its measured density, or else at the one with the lowest energy per molecule. For 33 layers the change of work function was off by 0.5 to 0.6 eV (69 to 87%, by the functional), mostly too negative, which is about as poor as guessing one value. Only 8 of those were measured from a clean face, and there rev-vdW-DF2 was off by 0.4 eV (56%). The tilts of 22 were off by 23° (109%), mostly too large. The thicknesses of 13 were off by 18%, and the densities of 18 by 19%, both mostly too small. The energies are unchecked. A second, harder search of 55 random layers found a packing over 0.1 eV lower for 3 of them, by up to 0.3 eV (16%). It moved their changes of work function, which depend strongly on the packing, by about 0.14 eV (12%) on average, and by up to 1.6 eV. Finer k-points moved 16 layers' energies by at most 0.02 eV (0.3% on average). The layer is a perfect crystal with at most three molecules in its cell, on a flat face. So small a cell can space the heads unevenly, which overstates a layer's crowding. A real layer has disordered chains, domains and pinholes, and may rebuild the face, as thiolates do on Cu, Ag and Au by binding adatoms. The search started from the stated form of the head, with acidic protons free to move, so another form may be lower. No barrier to forming the layer, or to its falling apart, was calculated. The energies leave out the entropy that a gas loses on binding, and any solvent, so they don't by themselves say which density forms. ", "face": {"name": "bare AlN(10-10)", "made": "The slab was cut from the bulk crystal, with 4 bilayers and a bare, relaxed back. The lowest 2 are held. It keeps the lattice constants of r²SCAN+rVV10, and was relaxed again in each layer's own cell."}, "molecule": {"formula": "C₉H₁₈O₂", "smiles": "OC(=O)CCCCCCCC", "R": "octyl"}, "equation": "R–COOH → RCOO* + H*", "notation": "* marks what is on the face, and a negative energy is downhill from the clean face and the gas. The H* is on one of the face's anions. A tilt is from the face's normal, and the thickness runs from the clean face's highest atom to each molecule's highest, both other than H, and is averaged over the cell's molecules. The change of work function is that of the vacuum level over the face, against that under the slab. It leaves out band bending.", "layers": [{"molecules_per_nm²": 4.32, "area_per_molecule_Å²": 23.2, "molecules_in_the_cell": 2, "k_points": "2×3", "energy_of_the_equation_per_molecule_eV": {"rev-vdW-DF2": -4.54, "r²SCAN+rVV10": -4.76, "optB88-vdW": -4.94, "BEEF-vdW": -4.35}, "energy_per_area_in_rev-vdW-DF2_eV_per_nm²": -19.6, "change_of_work_function_eV": {"rev-vdW-DF2": -0.54, "r²SCAN+rVV10": -0.51, "optB88-vdW": -0.53, "BEEF-vdW": -0.4}, "tilt_of_each_tail_degrees": [39, 33], "thickness_Å": 11.0, "gauche_bonds_within_the_cell's_tails": 0, "each_molecule's_bonds_to_the_face_Å": ["O–Al 1.85, O–Al 1.87", "O–Al 1.79"], "packings_relaxed_with_the_potential": 474, "DFT's_other_packings_above_it_eV_per_molecule": [0.03, 0.19]}, {"molecules_per_nm²": 3.24, "area_per_molecule_Å²": 30.9, "molecules_in_the_cell": 1, "k_points": "3×3", "energy_of_the_equation_per_molecule_eV": {"rev-vdW-DF2": -5.11, "r²SCAN+rVV10": -5.4, "optB88-vdW": -5.5, "BEEF-vdW": -4.86}, "energy_per_area_in_rev-vdW-DF2_eV_per_nm²": -16.6, "change_of_work_function_eV": {"rev-vdW-DF2": -1.55, "r²SCAN+rVV10": -1.56, "optB88-vdW": -1.55, "BEEF-vdW": -1.46}, "tilt_of_each_tail_degrees": [53], "thickness_Å": 8.4, "gauche_bonds_within_the_cell's_tails": 0, "each_molecule's_bonds_to_the_face_Å": ["O–Al 1.85, O–Al 1.91"], "packings_relaxed_with_the_potential": 231, "DFT's_other_packings_above_it_eV_per_molecule": [0.03, 0.05]}, {"molecules_per_nm²": 2.59, "area_per_molecule_Å²": 38.6, "molecules_in_the_cell": 2, "k_points": "2×3", "energy_of_the_equation_per_molecule_eV": {"rev-vdW-DF2": -5.06, "r²SCAN+rVV10": -5.35, "optB88-vdW": -5.42, "BEEF-vdW": -4.83}, "energy_per_area_in_rev-vdW-DF2_eV_per_nm²": -13.1, "change_of_work_function_eV": {"rev-vdW-DF2": -1.5, "r²SCAN+rVV10": -1.51, "optB88-vdW": -1.5, "BEEF-vdW": -1.43}, "tilt_of_each_tail_degrees": [66, 62], "thickness_Å": 7.2, "gauche_bonds_within_the_cell's_tails": 0, "each_molecule's_bonds_to_the_face_Å": ["O–Al 1.86, O–Al 1.91", "O–Al 1.87, O–Al 1.88"], "packings_relaxed_with_the_potential": 475, "DFT's_other_packings_above_it_eV_per_molecule": [0.04, 0.04]}], "between_the_densities": {"molecules_per_nm²_with_the_lowest_energy_per_molecule": {"rev-vdW-DF2": 3.24, "r²SCAN+rVV10": 3.24, "optB88-vdW": 3.24, "BEEF-vdW": 3.24}, "one_density_is_within_0.05_eV_of_the_lowest_in_every_method": true, "energy_of_each_added_molecule_eV": {"from 2.59 to 3.24 per nm²": {"rev-vdW-DF2": -5.3, "r²SCAN+rVV10": -5.6, "optB88-vdW": -5.8, "BEEF-vdW": -5.0}, "from 3.24 to 4.32 per nm²": {"rev-vdW-DF2": -2.8, "r²SCAN+rVV10": -2.9, "optB88-vdW": -3.3, "BEEF-vdW": -2.8}}, "note": "An added molecule's energy is a small difference between two layers, which magnifies their errors several times."}, "structure_of_one_layer": {"molecules_per_nm²": 4.32, "cell_Å": [[-7.818, 1.462, 0.0], [-0.395, -5.849, 0.0], [0.0, 0.0, 42.0]], "atoms_Å": ["Al -1.43 -0.61 1.20 held", "N -2.65 -4.92 1.00 held", "Al -1.56 -3.67 1.76 held", "N -2.45 -2.00 1.84 held", "Al -0.40 -5.83 3.68 held", "N -1.29 -4.17 3.64 held", "Al -0.20 -2.92 4.51 held", "N -1.09 -1.24 4.53 held", "Al -6.85 -3.65 6.35", "N -7.75 -1.97 6.33", "Al -1.56 -3.66 7.24", "N -2.47 -1.97 7.26", "Al -7.77 1.49 9.06", "N -1.29 -4.16 9.07", "Al -0.14 -2.94 9.91", "N -3.82 -2.73 9.92", "Al -6.91 -3.54 1.20 held", "N -7.73 -1.99 1.00 held", "Al -6.64 -0.75 1.76 held", "N -7.53 0.93 1.84 held", "Al -5.49 -2.90 3.68 held", "N -6.37 -1.24 3.64 held", "Al -5.28 0.00 4.51 held", "N -6.57 -4.17 4.53 held", "Al -4.11 -2.18 6.34", "N -5.00 -0.50 6.33", "Al -6.65 -0.71 7.21", "N -7.56 0.96 7.23", "Al -5.52 -2.94 9.05", "N -6.36 -1.24 8.99", "Al -5.37 0.08 9.90", "N -1.08 -1.29 9.89", "Al -4.17 -2.07 1.20 held", "N -4.99 -0.53 1.00 held", "Al -3.90 0.72 1.76 held", "N -5.19 -3.46 1.84 held", "Al -2.75 -1.44 3.68 held", "N -3.64 0.22 3.64 held", "Al -2.94 -4.38 4.51 held", "N -3.83 -2.71 4.53 held", "Al -1.38 -0.72 6.34", "N -2.67 -4.90 6.34", "Al -4.31 -5.11 7.25", "N -5.19 -3.43 7.24", "Al -2.75 -1.44 9.05", "N -3.65 0.21 9.09", "Al -2.94 -4.39 9.95", "N -6.57 -4.15 9.89", "O -5.37 -0.65 11.62", "C -6.32 -1.27 12.22", "O -7.45 -1.57 11.68", "C -6.08 -1.66 13.65", "C -7.04 -2.70 14.23", "C -6.55 -3.15 15.60", "C -7.45 -4.18 16.29", "C -6.87 -4.68 17.61", "C -7.76 -5.69 18.34", "C -7.16 -6.18 19.66", "C -8.02 -7.23 20.35", "H -5.05 -2.04 13.70", "H -6.10 -0.73 14.24", "H -8.07 -2.29 14.29", "H -7.08 -3.57 13.54", "H -6.44 -2.27 16.27", "H -5.53 -3.58 15.49", "H -7.62 -5.04 15.61", "H -8.45 -3.73 16.47", "H -5.88 -5.13 17.42", "H -6.68 -3.81 18.28", "H -8.75 -5.24 18.53", "H -7.94 -6.56 17.67", "H -6.15 -6.59 19.46", "H -7.01 -5.31 20.33", "H -8.18 -8.10 19.70", "H -9.01 -6.82 20.61", "H -7.55 -7.59 21.28", "O -10.38 -3.51 11.59", "C -10.93 -3.44 12.80", "O -11.61 -2.49 13.18", "C -10.61 -4.66 13.64", "C -11.14 -4.66 15.06", "C -10.92 -6.01 15.75", "C -11.48 -6.06 17.18", "C -11.31 -7.43 17.83", "C -11.81 -7.48 19.28", "C -11.64 -8.86 19.92", "C -12.08 -8.90 21.38", "H -11.01 -5.54 13.09", "H -9.51 -4.79 13.62", "H -10.65 -3.85 15.64", "H -12.21 -4.40 15.05", "H -9.84 -6.24 15.77", "H -11.39 -6.80 15.14", "H -12.55 -5.79 17.16", "H -10.98 -5.29 17.79", "H -11.85 -8.19 17.23", "H -10.24 -7.72 17.80", "H -11.26 -6.73 19.88", "H -12.87 -7.19 19.31", "H -12.23 -9.60 19.34", "H -10.59 -9.18 19.84", "H -13.14 -8.59 21.49", "H -11.47 -8.21 21.99", "H -11.98 -9.90 21.82", "H -4.01 -2.47 10.90", "H -1.22 -0.93 10.85"]}, "run_times": ["rev-vdW-DF2 relaxation of a molecule in VASP, with the learned potential PET-MAD-S choosing the steps, 2 runs (29 atoms): 282 to 550 s each on 32 vCPUs (AMD EPYC, Intel Xeon).", "single points of a molecule in VASP, in rev-vdW-DF2, optB88-vdW, BEEF-vdW (29 atoms): 417 s on 32 vCPUs (AMD EPYC).", "single points of a molecule in VASP, in r²SCAN+rVV10 (29 atoms): 352 s on 32 vCPUs (AMD EPYC).", "search over packings with the learned potential PET-MAD-S and D3, 12 runs (70 to 138 atoms): 606 to 1,994 s each on 32 vCPUs (AMD EPYC, Intel Xeon).", "rev-vdW-DF2 relaxation in VASP, with the learned potential PET-MAD-S choosing the steps, 12 runs (61 to 138 atoms): 225 to 971 s each on 32 vCPUs (AMD EPYC, Intel Xeon).", "rev-vdW-DF2 relaxation in VASP, with the learned potential PET-MAD-S choosing the steps, 6 runs (32 to 48 atoms): 236 to 612 s each on 16 vCPUs (AMD EPYC, Intel Xeon).", "single points in VASP, in rev-vdW-DF2, optB88-vdW, BEEF-vdW, 4 runs (61 to 138 atoms): 268 to 781 s each on 32 vCPUs (AMD EPYC, Intel Xeon).", "single points in VASP, in r²SCAN+rVV10, 6 runs (32 to 138 atoms): 360 to 1,307 s each on 32 vCPUs (AMD EPYC, Intel Xeon).", "single points in VASP, in rev-vdW-DF2, with spin, 3 runs (61 to 138 atoms): 279 to 749 s each on 32 vCPUs (AMD EPYC, Intel Xeon).", "single points in VASP, in rev-vdW-DF2, optB88-vdW, BEEF-vdW, 2 runs (32 to 48 atoms): 265 to 610 s each on 16 vCPUs (AMD EPYC).", "search over packings with the learned potential PET-MAD-S and D3, 6 runs (43 to 61 atoms): 218 to 400 s each on 16 vCPUs (AMD EPYC, Intel Xeon)."]}